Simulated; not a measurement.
{"formula": "CaRuGa2", "space_group": "Pnma", "property": "orbital make-up of the electronic states", "method": {"name": "r²SCAN, with Löwdin's projections of the states", "program": "our DFT code", "known_error": "In our tests on 61 crystals, our DFT code and VASP agreed within 0.05 eV on a centre and 1 point on a share nine times in ten, but another choice of orbitals often changes a share by 10 to 60% of itself, and typically moves a centre by 0.1 eV, or by 0.3 for an early metal's d and 0.7 for a metal's p."}, "notes": ["Our DFT code projects the states on free atoms' orbitals, made orthogonal by Löwdin's method, and our own script averages over energy, so counts and shares are approximate.", "A shell's centre is the mean energy of the middle 80% of its filled states, over all its element's atoms, and its marks are the means around their 10% and 90% points. Its count includes its share of the bonds, so a formally empty shell has one too.", "Energies are from the Fermi level, and states are counted down to −12 eV, or −17 for Ga 4s and Ga 4p. A shell may have gaps between its marks, so its centre is a mean and needn't be a level. Weight in a distant band can pull a mark far out, and the centre too.", "Densities of states are of both spins, and are converged to about 5%, except beside narrow peaks and in dips. Those at the Fermi level are averaged over about 0.1 eV, so beside a steep edge they take in its tail.", "The rest of the states lies in shells that aren't named, such as most elements' outer s, or in no orbital, as between the atoms. Most metals' empty p shells aren't projected on, so their neighbours' counts and shares take in part of that weight.", "The empty d shell of Ca is projected on for the shares, and not for the counts.", "The d shell of Ca is wide enough to take in part of the neighbours' states, so its weight at the Fermi level can be too high."], "structure": {"cell": {"a": 7.362, "b": 6.802, "c": 6.007}, "sites": [["Ca", "4c", 0.0352, 0.25, 0.108], ["Ru", "4c", 0.3589, 0.25, 0.8421], ["Ga", "8d", 0.1549, 0.0524, 0.5884]], "relaxed_in": "r²SCAN", "starting_structure": "a guess, made by putting other elements into another crystal's structure, and relaxing or resizing it with learned potentials"}, "values": {"filled_shells": {"Ru 4d": {"electrons_per_atom": 7.7, "centre_eV": -1.93, "lower_mark_eV": -4.0, "upper_mark_eV": -0.7}, "Ga 4s": {"electrons_per_atom": 1.2, "centre_eV": -6.63, "lower_mark_eV": -8.8, "upper_mark_eV": -3.0}, "Ga 4p": {"electrons_per_atom": 2.3, "centre_eV": -2.86, "lower_mark_eV": -6.7, "upper_mark_eV": -0.5}}, "states_at_the_fermi_level_per_eV_per_atom": 0.48, "mean_states_per_eV_per_atom_in_ranges_from_the_fermi_level": {"−1.5 to 0 eV": 0.72, "−0.3 to 0 eV": 0.56, "0 to 0.3 eV": 0.36, "0 to 1.5 eV": 0.37}, "shares_at_the_fermi_level_percent": {"Ga 4p": 38, "Ru 4d": 38, "Ca 3d": 16, "Ga 4s": 3, "the rest": 6}, "states_at_the_fermi_level_per_eV_per_atom_of_its_element": {"Ca 3d": 0.3, "Ru 4d": 0.72, "Ga 4s": 0.031, "Ga 4p": 0.36}}, "ground_state": {"method": "r²SCAN", "program": "our DFT code", "energy_above_hull_meV_per_atom": 0, "magnetic_order": "none"}, "notes_on_the_results": {"notes": ["Within 1.5 eV of the Fermi level the density of states, per eV and atom and averaged over about 0.1 eV, is highest (1.13) at the lower end of that range. Within 1.5 eV of the Fermi level it is lowest (0.22) at +0.70 eV."]}, "run_times": {"this_property": ["Our DFT code, r²SCAN single point with density of states, 2 runs (16 atoms, 150 k-points, 990-point k-mesh for the density of states): 39 to 41 s each on 16 vCPUs (AMD EPYC).", "Of these, the runs added for the analysis of the shells (methods run: r²SCAN) used 11 vCPU-minutes.", "Of these, the runs added for the analysis of the Fermi level (methods run: r²SCAN) used 10 vCPU-minutes.", "A calculation may also rest on runs that weren't added for it."]}}